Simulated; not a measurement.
{"material": "amorphous Al₆₆Ta₁₄Si₁₃Sc₇ oxide", "family": "silicate, aluminate and oxynitride glasses", "design": {"Al": 66, "Mg": 0, "Sr": 0, "La": 0, "Y": 0, "Sc": 7, "Ta": 14, "Ti": 0, "nitrogen": 0}, "nominal_atomic_percent": {"Al": 24.4, "Ta": 5.18, "Si": 4.81, "Sc": 2.59, "O": 63.03}, "method": "One small cell of this glass, which a learned potential quenched from the melt. r²SCAN in the DFT code relaxed the atoms without spin, in a cell whose volume the potential had set, and HSE06 was run on the result. A gap lies between a cell's highest filled and lowest empty levels at Γ, so tail and defect states count. The formation energy is from the elements' crystals and O₂ and N₂ molecules, with no correction. The quench is many orders of magnitude faster than any real melt's, and the glass has no hydrogen or pores, so a deposited film may be denser or lighter. This composition may crystallise or unmix when it is really melted.", "check_against_measurements": "None of these values has been checked against measurements.", "atoms_in_the_cell": {"Al": 20, "O": 51, "Sc": 2, "Si": 4, "Ta": 4}, "shows_crystalline_order": false, "formation_energy_ev_per_atom": -3.11, "r2scan_gap_ev": 4.068, "hse06_gap_ev": 5.25, "relaxation": {"converged": true, "steps": 5, "energy_change_ev": -0.104, "largest_force_left_ev_per_angstrom": 0.044}, "structure_from_the_learned_potential": {"cubic_cell_side_angstrom": 10.042, "positions_angstrom": {"Al": [[2.895, 9.232, 0.616], [6.683, 7.785, 2.951], [8.111, 5.42, 1.766], [5.197, 7.932, 5.748], [5.02, 5.412, 6.422], [8.312, 1.319, 0.479], [3.758, 6.784, 3.753], [5.909, 4.687, 3.605], [0.15, 2.426, 8.636], [2.551, 7.36, 7.712], [3.371, 0.224, 6.34], [1.136, 9.716, 8.448], [5.091, 2.636, 7.019], [5.699, 0.217, 1.502], [5.88, 0.926, 4.946], [7.826, 7.144, 7.23], [3.816, 1.355, 9.377], [9.252, 8.168, 4.921], [8.89, 0.119, 3.252], [7.999, 3.886, 6.953]], "O": [[5.28, 0.604, 3.182], [9.85, 2.283, 0.389], [5.211, 7.818, 3.953], [2.422, 9.13, 7.348], [4.516, 9.884, 0.238], [4.627, 5.412, 4.62], [4.699, 2.275, 5.125], [9.747, 6.521, 4.878], [6.263, 4.165, 6.803], [8.034, 8.576, 3.728], [1.273, 4.705, 6.262], [7.709, 0.982, 4.455], [9.454, 4.566, 2.477], [5.263, 2.607, 8.937], [6.83, 6.022, 2.854], [4.953, 3.765, 2.495], [8.497, 8.631, 6.464], [8.545, 2.852, 8.247], [3.359, 6.446, 2.114], [3.762, 1.407, 7.55], [2.778, 7.681, 9.717], [1.665, 3.179, 8.377], [8.93, 3.073, 5.67], [2.342, 9.413, 2.262], [2.445, 5.653, 8.444], [6.708, 1.675, 1.101], [8.762, 6.929, 1.208], [0.168, 0.91, 7.712], [0.315, 9.362, 4.089], [0.096, 8.658, 9.394], [7.49, 7.543, 8.858], [4.525, 4.982, 0.049], [8.802, 5.566, 7.068], [3.947, 2.163, 0.987], [4.008, 6.969, 6.727], [0.901, 7.139, 7.096], [6.53, 1.502, 6.636], [3.824, 4.112, 6.964], [7.179, 3.561, 3.861], [9.375, 1.985, 3.135], [8.88, 10.012, 1.509], [2.174, 0.469, 9.644], [5.001, 9.623, 5.897], [7.904, 0.216, 9.207], [1.598, 4.558, 0.838], [6.396, 6.78, 6.302], [6.591, 8.707, 1.459], [2.63, 0.415, 4.729], [7.197, 4.322, 0.745], [1.963, 2.838, 3.065], [2.495, 7.808, 4.389]], "Sc": [[3.833, 2.126, 3.257], [8.179, 0.662, 7.281]], "Si": [[1.987, 9.247, 3.838], [2.306, 4.327, 7.48], [0.222, 5.951, 6.279], [8.321, 2.56, 4.293]], "Ta": [[5.555, 3.393, 0.625], [2.933, 5.822, 0.415], [8.452, 8.441, 0.154], [0.603, 3.296, 1.937]]}}, "structure_relaxed_by_dft": {"cubic_cell_side_angstrom": 10.042, "positions_angstrom": {"Al": [[2.914, 9.24, 0.627], [6.671, 7.782, 2.962], [8.114, 5.416, 1.794], [5.19, 7.941, 5.755], [5.018, 5.41, 6.414], [8.31, 1.322, 0.492], [3.755, 6.772, 3.761], [5.908, 4.664, 3.604], [0.137, 2.429, 8.618], [2.534, 7.357, 7.716], [3.361, 0.216, 6.333], [1.145, 9.723, 8.468], [5.092, 2.624, 7.01], [5.725, 0.204, 1.509], [5.88, 0.94, 4.934], [7.831, 7.145, 7.228], [3.829, 1.352, 9.375], [9.256, 8.159, 4.917], [8.89, 0.127, 3.245], [7.999, 3.873, 6.932]], "O": [[5.272, 0.622, 3.174], [9.842, 2.302, 0.38], [5.192, 7.828, 3.957], [2.417, 9.124, 7.353], [4.527, 9.897, 0.254], [4.635, 5.403, 4.618], [4.699, 2.282, 5.111], [9.743, 6.51, 4.872], [6.263, 4.161, 6.778], [8.027, 8.572, 3.737], [1.275, 4.713, 6.269], [7.701, 0.986, 4.411], [9.495, 4.601, 2.529], [5.269, 2.6, 8.933], [6.833, 6.019, 2.884], [4.948, 3.747, 2.492], [8.499, 8.633, 6.464], [8.525, 2.84, 8.235], [3.397, 6.424, 2.11], [3.749, 1.403, 7.54], [2.79, 7.69, 9.722], [1.657, 3.181, 8.374], [8.923, 3.04, 5.667], [2.35, 9.407, 2.266], [2.438, 5.655, 8.452], [6.701, 1.689, 1.104], [8.769, 6.929, 1.229], [0.158, 0.901, 7.742], [0.313, 9.358, 4.084], [0.09, 8.656, 9.409], [7.521, 7.526, 8.868], [4.542, 4.996, 0.024], [8.797, 5.557, 7.06], [3.929, 2.196, 0.966], [3.992, 6.962, 6.708], [0.878, 7.151, 7.102], [6.53, 1.498, 6.629], [3.822, 4.112, 6.977], [7.196, 3.559, 3.847], [9.391, 2.011, 3.109], [8.889, 10.017, 1.511], [2.186, 0.468, 9.657], [4.993, 9.63, 5.884], [7.886, 0.205, 9.229], [1.611, 4.576, 0.836], [6.396, 6.789, 6.298], [6.612, 8.697, 1.461], [2.63, 0.397, 4.716], [7.192, 4.33, 0.772], [1.941, 2.885, 3.055], [2.474, 7.784, 4.375]], "Sc": [[3.82, 2.13, 3.249], [8.162, 0.661, 7.323]], "Si": [[1.987, 9.23, 3.831], [2.3, 4.331, 7.488], [0.222, 5.951, 6.284], [8.331, 2.548, 4.273]], "Ta": [[5.547, 3.376, 0.623], [2.958, 5.83, 0.407], [8.457, 8.428, 0.164], [0.6, 3.322, 1.923]]}}, "run_times": ["a learned potential's quench at 7 K/ps in LAMMPS, 4 melts to a run, 4 runs (397 to 398 atoms): 3,695 to 3,831 s each on 4 vCPUs (AMD EPYC).", "a learned potential's quench of 6 small cells in LAMMPS (81 atoms): 283 s on 4 vCPUs (AMD EPYC).", "r²SCAN relaxation, 6 runs (79 to 81 atoms): 31 to 58 s each on 16 vCPUs (Intel Xeon).", "r²SCAN single point, 6 runs (79 to 81 atoms): 10 to 15 s each on 16 vCPUs (Intel Xeon).", "HSE06 single point, 6 runs (79 to 81 atoms): 21 to 57 s each on 16 vCPUs (Intel Xeon)."]}